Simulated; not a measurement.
{"material": "Fd-3m LiGa(111) on P6₃/mmc WSe₂(0001)", "family": "metals on semiconductors and insulators", "design": {"substrate": "WSe2", "film": "LiGa", "fit": 1}, "method": "One abrupt interface between two stoichiometric slabs in vacuum, at 0 K, with the film strained to the substrate. Indices are on the axes of each space group's standard setting. Each crystal was relaxed beforehand in r²SCAN+rVV10 in VASP. The learned potential PET-MAD ranked its faces and endings, and with D3 chose the arrangement, and but for magnetic metals and some other magnets set the film's thinning and inner displacements and each slab's far face, which DFT holds as they are. r²SCAN+rVV10 in our DFT code (PAW, 480 eV, dipole correction) relaxed up to 6 Å on each side of the interface, and the same atoms of each slab alone, for up to three pairs of endings. The values are those of the pair with the highest work of separation less the cost of its two cuts, which is the potential's less what the bare slabs gain in DFT. Band edges are those of the unstrained bulk crystals in HSE06, plus any spin–orbit shift from r²SCAN in VASP, lined up by the atoms' potentials in each slab's middle, and followed to the interface along any field there.", "check_against_measurements": {"summary": "The barriers were compared with published measurements on 249 pairs, whatever face was measured and with a pair's two barriers related by its measured gap, and were 0.45 eV off for electrons and 0.53 for holes (root mean square), with the largest misses on wide gaps. Their differences between two substrates under one metal beat predicting none, though for electrons only narrowly without the gaps of over 5 eV, but those between two metals on one substrate didn't: they were 0.44 eV off against 0.38, though 70% of those measured at 0.2 eV or more had the right sign. The works were compared with those of 62 pairs, mostly from liquid drops on ceramics or glass and then raised by 28% (the median by which the solid metals' calculated surface energies exceed their liquids' measured surface tensions), and were 0.76 J/m² too high on average, most of all on nitrides, SiC and diamond, and their differences were worse than predicting none (1.04 against 0.54 J/m²). The dipole is unchecked. Where two metals' barriers were calculated to differ by 0.65 eV or more, the measured difference was typically a third of that, so a ranking of metals is the calculation's, and may not hold in real contacts. The 25 electron barriers that were calculated at 0.6 eV or less, with 1.5 eV or more for holes, were 0.5 eV too low on average. About a fifth of the library was added after this comparison: most of its magnets, ordered alloys and semimetals, every crystal of over 24 atoms, and those with Pr, Nd or a noble gas. Eleven electron barriers with those metals, seven of them Cr's, were then 0.77 eV off, or 0.43 without Cr on BN, which was 2.2 eV too low. Three more were stopped unfinished.", "properties": {"electron barrier": {"bar": "missed, with an error in a change of substrate of 0.63 eV, against a bar of 0.40 and 1.31 for predicting no change", "least_change_taken_as_resolved": "0.65 eV"}, "hole barrier": {"bar": "missed, with an error in a change of substrate of 0.80 eV, against a bar of 0.40 and 1.71 for predicting no change", "least_change_taken_as_resolved": "0.8 eV"}}, "failed": {"a barrier's change between two metals on one substrate": "an error of 0.44 eV, against a bar of 0.40 and 0.38 for predicting no change", "work of separation": "an error in a change of 1.04 J/m², against a bar of 0.45 and 0.54 for predicting no change"}}, "known_limit": "Against measurements of liquid metals on crystals with a gap, this method's works of separation did worse than predicting no change. They are those of ideal, clean faces, and can be many times the measured ones, above all on diamond, SiC and nitrides.", "warnings": ["Nothing tests how far the two crystals would react in time, or whether this interface could be grown. Other faces, endings or oxygen contents can give very different values."], "substrate": {"formula": "WSe2", "space_group": "P6_3/mmc", "lattice_lengths_A": [3.299, 3.299, 13.083], "face": "(0001)", "cells_in_the_ending": 1, "outer_planes_before_relaxing": "Se, W at 1.7 Å", "on_the_relaxed_bare_face": "each element's outermost atom lies at a depth of 0.0 Å for Se and 1.7 Å for W", "hse06_gap_eV": 1.42, "r2scan_rvv10_gap_without_spin_orbit_coupling_eV": 1.12, "spin_orbit_coupling_included": true, "bare_ionisation_energy_eV": 5.12, "bare_electron_affinity_eV": 3.7}, "film": {"formula": "LiGa", "space_group": "Fd-3m", "lattice_lengths_A": [6.139, 6.139, 6.139], "face": "(111)", "cells_in_the_ending": 1, "outer_planes_before_relaxing": "Li, Ga at 0.9 Å, Ga at 1.8 Å, Li at 2.7 Å", "on_the_relaxed_bare_face": "each element's outermost atom lies at a depth of 0.0 Å for Li and 1.1 Å for Ga", "note": "The lattice lengths are the unstrained crystal's, and the bare levels the strained film's.", "bare_work_function_eV": 3.17}, "fit": "4 cells of LiGa(111) on 7 of WSe₂(0001), with [1-10] along [5-4-10], in 66.0 Å² and 148 atoms; the film is strained by +0.5% and +0.5% in the plane and +0.1% along its normal", "values": {"electron_barrier_eV": 0.33, "hole_barrier_eV": 1.09, "work_of_separation_J_per_m2": 0.46, "shortest_distance_across_A": 2.54, "interface_dipole_eV": -0.86}, "standard_errors": {}, "definitions": {"electron_barrier_eV": "The substrate's conduction edge less the Fermi level.", "hole_barrier_eV": "The Fermi level less the substrate's valence edge.", "work_of_separation_J_per_m2": "The energy to part the interface into two relaxed slabs, with the film still strained.", "shortest_distance_across_A": "The shortest distance between an atom of the substrate and one of the film.", "interface_dipole_eV": "How far joining raises the film's levels against the substrate's, from where a common vacuum level puts them."}, "search": ["the learned potential PET-MAD, with D3's dispersion, relaxed 32 placings, and has a work of separation of 0.71 J/m² for this one", "WSe₂ ends, before relaxing and in one cell of its face, in Se, W at 1.7 Å", "LiGa ends, before relaxing and in one cell of its face, in Li, Ga at 0.9 Å, Ga at 1.8 Å, Li at 2.7 Å"], "other_endings": [], "bonding": "shortest distance across 2.54 Å (Li–Se, the film's atom first); contacts within 1.17 times their covalent radii and 0.7 Å of both atoms' shortest: Li–Se 10.6 per nm² at 2.54–2.88 Å", "structure": {"cell_A": [[-1.65, 8.572, 0.0], [-6.599, -5.715, 0.0], [0.0, 0.0, 53.76]], "symbols": "Se W Se Se W Se Se W Se Se W Se Se W Se Se W Se Se W Se Se W Se Se W Se Se W Se Se W Se Se W Se Se W Se Se W Se Se W Se Se W Se Se W Se Se W Se Se W Se Se W Se Se W Se Se W Se Se W Se Se W Se Se W Se Se W Se Se W Se Se W Se Li Ga Ga Li Li Ga Ga Li Li Ga Ga Li Li Ga Ga Li Li Ga Ga Li Li Ga Ga Li Li Ga Ga Li Li Ga Ga Li Li Ga Ga Li Li Ga Ga Li Li Ga Ga Li Li Ga Ga Li Li Ga Ga Li Li Ga Ga Li Li Ga Ga Li Li Ga Ga Li", "substrate_atoms": 84, "positions_from_the_learned_potential_A": [[-3.29, -1.91, 7.31], [-4.95, -0.96, 8.98], [-3.3, -1.91, 10.64], [-4.95, -0.95, 13.95], [-3.3, -1.9, 15.62], [-4.95, -0.95, 17.29], [-3.3, -1.9, 20.5], [-4.95, -0.95, 22.16], [-3.3, -1.9, 23.83], [-4.93, -0.95, 27.14], [-3.28, -1.9, 28.8], [-4.93, -0.94, 30.46], [-4.94, 0.95, 7.31], [-6.59, 1.9, 8.98], [-4.95, 0.95, 10.64], [-6.6, 1.9, 13.95], [-4.95, 0.95, 15.62], [-6.6, 1.9, 17.29], [-4.95, 0.95, 20.5], [-6.6, 1.9, 22.16], [-4.95, 0.95, 23.83], [-6.59, 1.9, 27.14], [-4.94, 0.96, 28.8], [-6.58, 1.9, 30.46], [-1.64, 0.95, 7.31], [-3.3, 1.9, 8.98], [-1.65, 0.95, 10.64], [-3.3, 1.9, 13.95], [-1.65, 0.95, 15.62], [-3.3, 1.9, 17.29], [-1.65, 0.95, 20.5], [-3.3, 1.9, 22.16], [-1.65, 0.95, 23.83], [-3.29, 1.92, 27.14], [-1.65, 0.96, 28.8], [-3.3, 1.91, 30.46], [-3.29, 3.8, 7.31], [-4.95, 4.76, 8.98], [-3.3, 3.8, 10.64], [-4.95, 4.76, 13.95], [-3.3, 3.81, 15.62], [-4.95, 4.76, 17.29], [-3.3, 3.81, 20.5], [-4.95, 4.76, 22.16], [-3.3, 3.81, 23.83], [-4.94, 4.77, 27.14], [-3.29, 3.82, 28.81], [-4.95, 4.77, 30.47], [-6.59, 3.8, 7.31], [-6.59, -3.82, 8.98], [-6.59, 3.8, 10.64], [-6.6, -3.81, 13.95], [-6.6, 3.81, 15.62], [-6.6, -3.81, 17.29], [-6.6, 3.81, 20.5], [-6.6, -3.81, 22.16], [-6.6, 3.81, 23.83], [-6.59, -3.8, 27.14], [-6.58, 3.81, 28.8], [-6.59, -3.81, 30.44], [-6.59, -1.91, 7.31], [-1.65, 4.76, 8.98], [-6.59, -1.91, 10.64], [-1.65, 4.76, 13.95], [-6.6, -1.9, 15.62], [-1.65, 4.76, 17.29], [-6.6, -1.9, 20.5], [-1.65, 4.76, 22.16], [-6.6, -1.9, 23.83], [-1.64, 4.77, 27.14], [-6.58, -1.89, 28.81], [-1.63, 4.76, 30.47], [-1.64, 6.66, 7.31], [-1.65, -0.96, 8.98], [-1.65, 6.66, 10.64], [-1.65, -0.95, 13.95], [-1.65, 6.67, 15.62], [-1.65, -0.95, 17.29], [-1.65, 6.67, 20.5], [-1.65, -0.95, 22.16], [-1.65, 6.67, 23.83], [-1.64, -0.95, 27.14], [-1.64, 6.67, 28.81], [-1.63, -0.94, 30.47], [-7.43, 0.47, 46.45], [-4.95, 0.95, 45.41], [-6.6, 2.85, 44.7], [-7.42, 0.47, 43.72], [-4.95, 0.95, 42.76], [-6.6, 2.85, 41.89], [-7.42, 0.47, 41.01], [-4.95, 0.95, 40.12], [-6.6, 2.85, 39.23], [-7.42, 0.47, 38.34], [-4.94, 0.95, 37.44], [-6.59, 2.84, 36.67], [-7.42, 0.47, 35.57], [-4.94, 0.95, 34.59], [-6.57, 2.86, 34.04], [-4.04, 3.42, 32.67], [-6.6, -3.81, 46.45], [-4.13, -3.34, 45.41], [-5.77, -1.43, 44.7], [-6.6, -3.82, 43.72], [-4.13, -3.34, 42.76], [-5.77, -1.43, 41.89], [-6.6, -3.81, 41.01], [-4.12, -3.34, 40.12], [-5.77, -1.43, 39.23], [-6.6, -3.81, 38.34], [-4.13, -3.34, 37.44], [-5.76, -1.42, 36.67], [-6.59, -3.81, 35.66], [-4.13, -3.32, 34.61], [-5.78, -1.41, 34.04], [-3.27, -1.08, 32.66], [-4.13, 3.33, 46.45], [-1.65, 3.8, 45.41], [-3.3, 5.71, 44.7], [-4.13, 3.33, 43.72], [-1.65, 3.8, 42.76], [-3.3, 5.71, 41.89], [-4.12, 3.33, 41.01], [-1.65, 3.81, 40.12], [-3.3, 5.71, 39.23], [-4.12, 3.33, 38.34], [-1.64, 3.8, 37.44], [-3.3, 5.71, 36.66], [-4.12, 3.34, 35.58], [-1.65, 3.8, 34.61], [-3.29, 5.72, 34.03], [-7.53, 0.52, 32.66], [-3.3, -0.96, 46.45], [-0.83, -0.48, 45.41], [-2.47, 1.42, 44.7], [-3.3, -0.96, 43.72], [-0.83, -0.48, 42.76], [-2.47, 1.42, 41.89], [-3.3, -0.96, 41.01], [-0.82, -0.48, 40.12], [-2.47, 1.42, 39.23], [-3.3, -0.96, 38.34], [-0.82, -0.48, 37.44], [-2.48, 1.43, 36.67], [-3.29, -0.95, 35.58], [-0.81, -0.47, 34.61], [-2.48, 1.41, 34.04], [-6.6, -3.8, 32.92]], "relaxed_positions_A": [[-3.29, -1.91, 7.31], [-4.95, -0.96, 8.98], [-3.3, -1.91, 10.64], [-4.95, -0.95, 13.95], [-3.3, -1.9, 15.62], [-4.95, -0.95, 17.29], [-3.3, -1.9, 20.5], [-4.95, -0.95, 22.16], [-3.3, -1.9, 23.83], [-4.93, -0.95, 27.05], [-3.29, -1.91, 28.73], [-4.94, -0.94, 30.4], [-4.94, 0.95, 7.31], [-6.59, 1.9, 8.98], [-4.95, 0.95, 10.64], [-6.6, 1.9, 13.95], [-4.95, 0.95, 15.62], [-6.6, 1.9, 17.29], [-4.95, 0.95, 20.5], [-6.6, 1.9, 22.16], [-4.95, 0.95, 23.83], [-6.6, 1.9, 27.05], [-4.94, 0.95, 28.72], [-6.59, 1.9, 30.4], [-1.64, 0.95, 7.31], [-3.3, 1.9, 8.98], [-1.65, 0.95, 10.64], [-3.3, 1.9, 13.95], [-1.65, 0.95, 15.62], [-3.3, 1.9, 17.29], [-1.65, 0.95, 20.5], [-3.3, 1.9, 22.16], [-1.65, 0.95, 23.83], [-3.3, 1.91, 27.06], [-1.66, 0.96, 28.73], [-3.3, 1.91, 30.4], [-3.29, 3.8, 7.31], [-4.95, 4.76, 8.98], [-3.3, 3.8, 10.64], [-4.95, 4.76, 13.95], [-3.3, 3.81, 15.62], [-4.95, 4.76, 17.29], [-3.3, 3.81, 20.5], [-4.95, 4.76, 22.16], [-3.3, 3.81, 23.83], [-4.94, 4.76, 27.06], [-3.29, 3.81, 28.73], [-4.95, 4.76, 30.41], [-6.59, 3.8, 7.31], [-6.59, -3.82, 8.98], [-6.59, 3.8, 10.64], [-6.6, -3.81, 13.95], [-6.6, 3.81, 15.62], [-6.6, -3.81, 17.29], [-6.6, 3.81, 20.5], [-6.6, -3.81, 22.16], [-6.6, 3.81, 23.83], [-6.59, -3.81, 27.07], [-6.59, 3.79, 28.73], [-6.59, -3.81, 30.39], [-6.59, -1.91, 7.31], [-1.65, 4.76, 8.98], [-6.59, -1.91, 10.64], [-1.65, 4.76, 13.95], [-6.6, -1.9, 15.62], [-1.65, 4.76, 17.29], [-6.6, -1.9, 20.5], [-1.65, 4.76, 22.16], [-6.6, -1.9, 23.83], [-1.64, 4.76, 27.07], [-6.58, -1.9, 28.73], [-1.63, 4.76, 30.41], [-1.64, 6.66, 7.31], [-1.65, -0.96, 8.98], [-1.65, 6.66, 10.64], [-1.65, -0.95, 13.95], [-1.65, 6.67, 15.62], [-1.65, -0.95, 17.29], [-1.65, 6.67, 20.5], [-1.65, -0.95, 22.16], [-1.65, 6.67, 23.83], [-1.64, -0.95, 27.07], [-1.64, 6.67, 28.73], [-1.65, -0.94, 30.41], [-7.43, 0.47, 46.56], [-4.95, 0.94, 45.52], [-6.6, 2.85, 44.81], [-7.43, 0.47, 43.83], [-4.95, 0.94, 42.88], [-6.6, 2.85, 42.01], [-7.42, 0.47, 41.12], [-4.95, 0.94, 40.23], [-6.6, 2.85, 39.34], [-7.42, 0.47, 38.46], [-4.94, 0.98, 37.55], [-6.59, 2.86, 36.7], [-7.42, 0.46, 35.64], [-4.96, 0.91, 34.66], [-6.58, 2.87, 34.02], [-4.11, 3.38, 32.74], [-6.6, -3.82, 46.56], [-4.13, -3.34, 45.52], [-5.78, -1.44, 44.81], [-6.6, -3.82, 43.83], [-4.13, -3.34, 42.88], [-5.78, -1.44, 42.01], [-6.6, -3.82, 41.12], [-4.12, -3.34, 40.23], [-5.77, -1.44, 39.34], [-6.6, -3.82, 38.46], [-4.11, -3.31, 37.54], [-5.76, -1.41, 36.7], [-6.6, -3.82, 35.71], [-4.14, -3.37, 34.67], [-5.78, -1.42, 34.02], [-3.26, -0.98, 32.74], [-4.13, 3.32, 46.56], [-1.65, 3.8, 45.52], [-3.3, 5.7, 44.81], [-4.13, 3.32, 43.83], [-1.66, 3.8, 42.88], [-3.3, 5.7, 42.01], [-4.12, 3.33, 41.12], [-1.65, 3.8, 40.23], [-3.3, 5.71, 39.34], [-4.12, 3.33, 38.46], [-1.64, 3.84, 37.54], [-3.29, 5.73, 36.69], [-4.13, 3.32, 35.64], [-1.66, 3.76, 34.66], [-3.29, 5.72, 34.01], [-7.46, 0.46, 32.74], [-3.3, -0.96, 46.56], [-0.83, -0.49, 45.52], [-2.48, 1.42, 44.81], [-3.3, -0.96, 43.83], [-0.83, -0.49, 42.88], [-2.48, 1.42, 42.01], [-3.3, -0.96, 41.12], [-0.82, -0.48, 40.23], [-2.47, 1.42, 39.34], [-3.3, -0.96, 38.46], [-0.82, -0.45, 37.54], [-2.48, 1.44, 36.7], [-3.3, -0.96, 35.64], [-0.83, -0.52, 34.67], [-2.47, 1.42, 34.02], [-6.6, -3.81, 32.93]], "largest_force_eV_per_A": 0.021}, "run_times": ["structure search with the learned potential PET-MAD and D3 (148 atoms): 201 s on 16 vCPUs (AMD EPYC).", "r²SCAN+rVV10 potentials and edges of a bulk crystal in our DFT code (6 atoms): 6 s on 16 vCPUs (AMD EPYC).", "HSE06 band edges of a bulk crystal in our DFT code (6 atoms): 15 s on 16 vCPUs (AMD EPYC).", "r²SCAN+rVV10 relaxation of a slab in our DFT code, 3 runs (64 to 148 atoms): 49 to 320 s each on 16 vCPUs (Intel Xeon).", "r²SCAN+rVV10 single point of a slab in our DFT code, 3 runs (64 to 148 atoms): 128 to 972 s each on 16 vCPUs (Intel Xeon)."]}